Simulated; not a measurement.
{"formula": "Bi2ZnO4", "space_group": "C2/m", "property": "lattice thermal conductivity", "of": {"temperature_K": 300}, "method": {"name": "harmonic phonons by finite displacements in r²SCAN+rVV10", "program": "Our DFT code for the forces and phonopy 4.13 for the interpolation, with our own scripts for the force constants and sums", "known_error": "In our tests of r²SCAN, 11 of 136 crystals with a measured structure had an imaginary mode, and in 7 crystals whose lowest mode was at 20i to 73i cm⁻¹, VASP's lay within 9 cm⁻¹ of it."}, "notes": ["The vibrations are calculated without spin–orbit coupling, which can shift them with such heavy atoms.", "The remaining notes are on the crystal's structure and ground state.", "The gap of an oxide of Zn, Cd, In or tetravalent Sn in r²SCAN+rVV10 is often half the real one.", "With spin–orbit coupling a gap in r²SCAN+rVV10 is usually too narrow, so it needn't be nearer the real one than the gap without."], "caution": "The crystal's structure or ground state is in some doubt; see the notes after the results.", "structure": {"cell": {"a": 10.201, "b": 3.371, "c": 13.038, "beta": 112.34}, "sites": [["Bi", "4i", 0.2123, 0, 0.3657], ["Bi", "4i", 0.3422, 0, 0.1346], ["Zn", "2a", 0, 0, 0], ["Zn", "2c", 0, 0, 0.5], ["O", "4i", 0.0098, 0, 0.8529], ["O", "4i", 0.1547, 0, 0.6522], ["O", "4i", 0.3411, 0, 0.9696], ["O", "4i", 0.3744, 0, 0.53]], "relaxed_in": "r²SCAN+rVV10", "starting_structure": "a guess, made by putting other elements into a structure that a learned potential had relaxed, and scaling its cell"}, "values": {"conductivity_W_per_m_K": null}, "ground_state": {"method": "r²SCAN+rVV10", "program": "our DFT code", "energy_above_hull_meV_per_atom": 84, "magnetic_order": "none"}, "notes_on_the_results": {"notes": ["No conductivity was calculated, since the Boltzmann equation needs every phonon to be real.", "There are imaginary modes at 2 of the 6 wavevectors that were calculated. The lowest calculated mode is 8i cm⁻¹ at Γ. It has 74% of its kinetic energy on Bi and 17% on Zn, and moves the atoms mostly along b. Zn moves furthest. So the crystal would probably distort at 0 K, unless zero-point motion prevents it. Heat can make such a structure stable, which harmonic phonons can't show. The interpolation between the waves goes down to 34i cm⁻¹, which may be its own error.", "The remaining notes are on the crystal's structure and ground state.", "The crystal's relaxation moved far from the starting structure.", "Another structure of this formula, one built by analogy with a form of ZnSb₂O₄, in space group P4_2/mbc, lies 30 meV per atom below the crystal."]}, "run_times": {"this_property": ["Our DFT code, r²SCAN+rVV10 single point, 123 runs: from 9 s (14 atoms, 168 k-points) to 78 s (28 atoms, 84 k-points) on 16 vCPUs (AMD EPYC), summing to 64 min.", "Our DFT code, r²SCAN DFPT permittivity and Born charges with their ground state (14 atoms, 80 k-points, further k-points of its own for the field's response): 23 s on 16 vCPUs (AMD EPYC).", "phonopy, phonon spectrum and thermal properties from given force constants (14 atoms): 17 s on 4 vCPUs (Intel Xeon).", "phonopy, phonon density of states from given force constants (14 atoms): 7 s on 4 vCPUs (Intel Xeon).", "Together these used 17 vCPU-hours."]}}